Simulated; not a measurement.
{"series": "On the (110) face of a rutile difluoride, a metal atom takes 1 TMEDA", "what_changes": "the compound", "about": "These values are gathered from the members' own records, and the series may have further members that aren't given here. A pair of members is compared in the methods that have both. The methods disagree on it if two put it in opposite orders, each by more than any stated margin, and it's otherwise too close to tell if one is within that margin. Signs are counted likewise. A percentage is null where the mean size is within the margin. Agreement between methods doesn't show that they're right.", "quantities": [{"quantity": "the energy to take up the last ligand, in eV", "methods_and_checks": ["A model of a step in thermal atomic layer etching. Materials and reagents are varied systematically, so this pair needn't be a known or workable etch. Each value is the energy of its equation's right side less the left, so a large positive one is a very unfavourable step. What isn't in square brackets is a gas. Each gas is the one written molecule, though some would condense or form dimers, as those of Al and Ga do strongly. Plane-wave PAW DFT, with no zero-point terms. Learned potentials proposed the structures, r²SCAN+rVV10 converged them, and any other method is a single point on those. RPBE has no dispersion term, so can put a state that dispersion binds, as it does a large adsorbed molecule, far too high. This sort of step hasn't been checked against measurements on surfaces. With two or more ligands on the atom, one search alone can miss a far lower form. "], "members": [{"member": "MgF₂", "note": "[surface] + TMEDA → [Mg with 1 TMEDA]. TMEDA is tetramethylethylenediamine.", "r²SCAN+rVV10": -2.24, "HSE06-D3(BJ)": -2.16, "rev-vdW-DF2": -1.88, "RPBE": -0.18, "ωB97M-V": -2.27}, {"member": "NiF₂", "note": "[surface] + TMEDA → [Ni with 1 TMEDA]. TMEDA is tetramethylethylenediamine.", "r²SCAN+rVV10": -3.19, "HSE06-D3(BJ)": -2.68, "rev-vdW-DF2": -2.82, "RPBE": -0.6, "ωB97M-V": -3.08}, {"member": "ZnF₂", "note": "[surface] + TMEDA → [Zn with 1 TMEDA]. TMEDA is tetramethylethylenediamine.", "r²SCAN+rVV10": -2.74, "HSE06-D3(BJ)": -2.38, "rev-vdW-DF2": -2.3, "RPBE": -0.29, "ωB97M-V": -2.68}], "agreement": {"margin": 0.03, "all methods but RPBE": {"on_each_member's_sign": {"agree": 3, "disagree": 0}, "on_each_pair's_order": {"agree": 3, "disagree": 0}}, "all methods": {"on_each_member's_sign": {"agree": 3, "disagree": 0}, "on_each_pair's_order": {"agree": 3, "disagree": 0}}, "HSE06-D3(BJ) against r²SCAN+rVV10": {"on_each_member's_sign": {"agree": 3, "disagree": 0}, "on_each_pair's_order": {"agree": 3, "disagree": 0}, "mean_difference": 0.317, "mean_absolute_difference_as_percent_of_the_mean_size": 11.6, "mean_absolute_difference_in_changes_between_members_as_percent_of_their_mean_size": 45.3}, "rev-vdW-DF2 against r²SCAN+rVV10": {"on_each_member's_sign": {"agree": 3, "disagree": 0}, "on_each_pair's_order": {"agree": 3, "disagree": 0}, "mean_difference": 0.39, "mean_absolute_difference_as_percent_of_the_mean_size": 14.3, "mean_absolute_difference_in_changes_between_members_as_percent_of_their_mean_size": 8.4}, "ωB97M-V against r²SCAN+rVV10": {"on_each_member's_sign": {"agree": 3, "disagree": 0}, "on_each_pair's_order": {"agree": 3, "disagree": 0}, "mean_difference": 0.0467, "mean_absolute_difference_as_percent_of_the_mean_size": 2.4, "mean_absolute_difference_in_changes_between_members_as_percent_of_their_mean_size": 14.7}, "RPBE against r²SCAN+rVV10": {"on_each_member's_sign": {"agree": 3, "disagree": 0}, "on_each_pair's_order": {"agree": 3, "disagree": 0}, "mean_difference": 2.37, "mean_absolute_difference_as_percent_of_the_mean_size": 86.9, "mean_absolute_difference_in_changes_between_members_as_percent_of_their_mean_size": 55.8}}}, {"quantity": "the energy for the atom to leave with its ligands, in eV", "methods_and_checks": ["A model of a step in thermal atomic layer etching. Materials and reagents are varied systematically, so this pair needn't be a known or workable etch. Each value is the energy of its equation's right side less the left, so a large positive one is a very unfavourable step. What isn't in square brackets is a gas. Each gas is the one written molecule, though some would condense or form dimers, as those of Al and Ga do strongly. Plane-wave PAW DFT, with no zero-point terms. Learned potentials proposed the structures, r²SCAN+rVV10 converged them, and any other method is a single point on those. RPBE has no dispersion term, so can put a state that dispersion binds, as it does a large adsorbed molecule, far too high. This sort of step hasn't been checked against measurements on surfaces. With two or more ligands on the atom, one search alone can miss a far lower form. "], "members": [{"member": "MgF₂", "note": "[Mg with 1 TMEDA] → [vacancy] + MgF₂(TMEDA). In r²SCAN+rVV10 the vacancy can heal by 1.0 eV.", "r²SCAN+rVV10": 6.15, "HSE06-D3(BJ)": 5.89, "rev-vdW-DF2": 5.24, "RPBE": 2.9, "ωB97M-V": 5.98}, {"member": "NiF₂", "note": "[Ni with 1 TMEDA] → [vacancy] + NiF₂(TMEDA). In r²SCAN+rVV10 another spin of NiF₂(TMEDA) lies within 0.3 eV, which the other methods didn't calculate and may prefer. In r²SCAN+rVV10 the vacancy can heal by 0.9 eV. HSE06-D3(BJ) is less sure here.", "r²SCAN+rVV10": 6.31, "HSE06-D3(BJ)": 5.57, "rev-vdW-DF2": 4.95, "RPBE": 2.0, "ωB97M-V": 6.26}, {"member": "ZnF₂", "note": "[Zn with 1 TMEDA] → [vacancy] + ZnF₂(TMEDA). In r²SCAN+rVV10 the vacancy can heal by 0.7 eV.", "r²SCAN+rVV10": 4.82, "HSE06-D3(BJ)": 4.2, "rev-vdW-DF2": 3.76, "RPBE": 1.02, "ωB97M-V": 4.66}], "agreement": {"margin": 0.03, "all methods but RPBE": {"on_each_member's_sign": {"agree": 3, "disagree": 0}, "on_each_pair's_order": {"agree": 2, "disagree": 1}}, "all methods": {"on_each_member's_sign": {"agree": 3, "disagree": 0}, "on_each_pair's_order": {"agree": 2, "disagree": 1}}, "HSE06-D3(BJ) against r²SCAN+rVV10": {"on_each_member's_sign": {"agree": 3, "disagree": 0}, "on_each_pair's_order": {"agree": 2, "disagree": 1}, "mean_difference": -0.54, "mean_absolute_difference_as_percent_of_the_mean_size": 9.4, "mean_absolute_difference_in_changes_between_members_as_percent_of_their_mean_size": 32.2}, "rev-vdW-DF2 against r²SCAN+rVV10": {"on_each_member's_sign": {"agree": 3, "disagree": 0}, "on_each_pair's_order": {"agree": 2, "disagree": 1}, "mean_difference": -1.11, "mean_absolute_difference_as_percent_of_the_mean_size": 19.3, "mean_absolute_difference_in_changes_between_members_as_percent_of_their_mean_size": 30.2}, "ωB97M-V against r²SCAN+rVV10": {"on_each_member's_sign": {"agree": 3, "disagree": 0}, "on_each_pair's_order": {"agree": 3, "disagree": 0}, "mean_difference": -0.127, "mean_absolute_difference_as_percent_of_the_mean_size": 2.2, "mean_absolute_difference_in_changes_between_members_as_percent_of_their_mean_size": 8.1}, "RPBE against r²SCAN+rVV10": {"on_each_member's_sign": {"agree": 3, "disagree": 0}, "on_each_pair's_order": {"agree": 2, "disagree": 1}, "mean_difference": -3.79, "mean_absolute_difference_as_percent_of_the_mean_size": 65.7, "mean_absolute_difference_in_changes_between_members_as_percent_of_their_mean_size": 71.1}}}, {"quantity": "the energy of the whole removal from this site, in eV", "methods_and_checks": ["A model of a step in thermal atomic layer etching. Materials and reagents are varied systematically, so this pair needn't be a known or workable etch. Each value is the energy of its equation's right side less the left, so a large positive one is a very unfavourable step. What isn't in square brackets is a gas. Each gas is the one written molecule, though some would condense or form dimers, as those of Al and Ga do strongly. Plane-wave PAW DFT, with no zero-point terms. Learned potentials proposed the structures, r²SCAN+rVV10 converged them, and any other method is a single point on those. RPBE has no dispersion term, so can put a state that dispersion binds, as it does a large adsorbed molecule, far too high. This sort of step hasn't been checked against measurements on surfaces. With two or more ligands on the atom, one search alone can miss a far lower form. "], "members": [{"member": "MgF₂", "note": "[surface] + TMEDA → [vacancy] + MgF₂(TMEDA). In r²SCAN+rVV10 the vacancy can heal by 1.0 eV.", "r²SCAN+rVV10": 3.91, "HSE06-D3(BJ)": 3.73, "rev-vdW-DF2": 3.36, "RPBE": 2.72, "ωB97M-V": 3.71}, {"member": "NiF₂", "note": "[surface] + TMEDA → [vacancy] + NiF₂(TMEDA). In r²SCAN+rVV10 another spin of NiF₂(TMEDA) lies within 0.3 eV, which the other methods didn't calculate and may prefer. In r²SCAN+rVV10 the vacancy can heal by 0.9 eV. HSE06-D3(BJ) is less sure here.", "r²SCAN+rVV10": 3.12, "HSE06-D3(BJ)": 2.89, "rev-vdW-DF2": 2.12, "RPBE": 1.4, "ωB97M-V": 3.18}, {"member": "ZnF₂", "note": "[surface] + TMEDA → [vacancy] + ZnF₂(TMEDA). In r²SCAN+rVV10 the vacancy can heal by 0.7 eV.", "r²SCAN+rVV10": 2.09, "HSE06-D3(BJ)": 1.82, "rev-vdW-DF2": 1.46, "RPBE": 0.74, "ωB97M-V": 1.98}], "agreement": {"margin": 0.03, "all methods but RPBE": {"on_each_member's_sign": {"agree": 3, "disagree": 0}, "on_each_pair's_order": {"agree": 3, "disagree": 0}}, "all methods": {"on_each_member's_sign": {"agree": 3, "disagree": 0}, "on_each_pair's_order": {"agree": 3, "disagree": 0}}, "HSE06-D3(BJ) against r²SCAN+rVV10": {"on_each_member's_sign": {"agree": 3, "disagree": 0}, "on_each_pair's_order": {"agree": 3, "disagree": 0}, "mean_difference": -0.227, "mean_absolute_difference_as_percent_of_the_mean_size": 7.5, "mean_absolute_difference_in_changes_between_members_as_percent_of_their_mean_size": 4.9}, "rev-vdW-DF2 against r²SCAN+rVV10": {"on_each_member's_sign": {"agree": 3, "disagree": 0}, "on_each_pair's_order": {"agree": 3, "disagree": 0}, "mean_difference": -0.727, "mean_absolute_difference_as_percent_of_the_mean_size": 23.9, "mean_absolute_difference_in_changes_between_members_as_percent_of_their_mean_size": 24.7}, "ωB97M-V against r²SCAN+rVV10": {"on_each_member's_sign": {"agree": 3, "disagree": 0}, "on_each_pair's_order": {"agree": 3, "disagree": 0}, "mean_difference": -0.0833, "mean_absolute_difference_as_percent_of_the_mean_size": 4.1, "mean_absolute_difference_in_changes_between_members_as_percent_of_their_mean_size": 14.3}, "RPBE against r²SCAN+rVV10": {"on_each_member's_sign": {"agree": 3, "disagree": 0}, "on_each_pair's_order": {"agree": 3, "disagree": 0}, "mean_difference": -1.42, "mean_absolute_difference_as_percent_of_the_mean_size": 46.7, "mean_absolute_difference_in_changes_between_members_as_percent_of_their_mean_size": 29.1}}}, {"quantity": "the energy of the whole removal from the bulk crystal, in eV", "methods_and_checks": ["A model of a step in thermal atomic layer etching. Materials and reagents are varied systematically, so this pair needn't be a known or workable etch. Each value is the energy of its equation's right side less the left, so a large positive one is a very unfavourable step. What isn't in square brackets is a gas. Each gas is the one written molecule, though some would condense or form dimers, as those of Al and Ga do strongly. Plane-wave PAW DFT, with no zero-point terms. Learned potentials proposed the structures, r²SCAN+rVV10 converged them, and any other method is a single point on those. RPBE has no dispersion term, so can put a state that dispersion binds, as it does a large adsorbed molecule, far too high. This sort of step hasn't been checked against measurements on surfaces. With two or more ligands on the atom, one search alone can miss a far lower form. "], "members": [{"member": "MgF₂", "note": "[Mg's share of the crystal] + TMEDA → MgF₂(TMEDA).", "r²SCAN+rVV10": 2.07, "HSE06-D3(BJ)": 2.02, "rev-vdW-DF2": 1.76, "RPBE": 1.38, "ωB97M-V": 1.94}, {"member": "NiF₂", "note": "[Ni's share of the crystal] + TMEDA → NiF₂(TMEDA). In r²SCAN+rVV10 another spin of NiF₂(TMEDA) lies within 0.3 eV, which the other methods didn't calculate and may prefer.", "r²SCAN+rVV10": 1.16, "HSE06-D3(BJ)": 1.08, "rev-vdW-DF2": 0.6, "RPBE": 0.31, "ωB97M-V": 1.19}, {"member": "ZnF₂", "note": "[Zn's share of the crystal] + TMEDA → ZnF₂(TMEDA).", "r²SCAN+rVV10": 0.91, "HSE06-D3(BJ)": 0.81, "rev-vdW-DF2": 0.53, "RPBE": 0.19, "ωB97M-V": 0.85}], "agreement": {"margin": 0.03, "all methods but RPBE": {"on_each_member's_sign": {"agree": 3, "disagree": 0}, "on_each_pair's_order": {"agree": 3, "disagree": 0}}, "all methods": {"on_each_member's_sign": {"agree": 3, "disagree": 0}, "on_each_pair's_order": {"agree": 3, "disagree": 0}}, "HSE06-D3(BJ) against r²SCAN+rVV10": {"on_each_member's_sign": {"agree": 3, "disagree": 0}, "on_each_pair's_order": {"agree": 3, "disagree": 0}, "mean_difference": -0.0767, "mean_absolute_difference_as_percent_of_the_mean_size": 5.6, "mean_absolute_difference_in_changes_between_members_as_percent_of_their_mean_size": 4.3}, "rev-vdW-DF2 against r²SCAN+rVV10": {"on_each_member's_sign": {"agree": 3, "disagree": 0}, "on_each_pair's_order": {"agree": 3, "disagree": 0}, "mean_difference": -0.417, "mean_absolute_difference_as_percent_of_the_mean_size": 30.2, "mean_absolute_difference_in_changes_between_members_as_percent_of_their_mean_size": 21.6}, "ωB97M-V against r²SCAN+rVV10": {"on_each_member's_sign": {"agree": 3, "disagree": 0}, "on_each_pair's_order": {"agree": 3, "disagree": 0}, "mean_difference": -0.0533, "mean_absolute_difference_as_percent_of_the_mean_size": 5.3, "mean_absolute_difference_in_changes_between_members_as_percent_of_their_mean_size": 13.8}, "RPBE against r²SCAN+rVV10": {"on_each_member's_sign": {"agree": 3, "disagree": 0}, "on_each_pair's_order": {"agree": 3, "disagree": 0}, "mean_difference": -0.753, "mean_absolute_difference_as_percent_of_the_mean_size": 54.6, "mean_absolute_difference_in_changes_between_members_as_percent_of_their_mean_size": 13.8}}}]}